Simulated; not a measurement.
{"formula": "Y6Ir5Au", "space_group": "Immm", "property": "plasma frequency and Fermi velocity", "method": {"name": "r²SCAN", "program": "The DFT code and BoltzTraP2 26.3.1", "known_error": "In our tests on 28 metals, its plasma frequencies missed the measured ones by 13% in the median and were mostly too high, most of all in the magnets Fe and FeSn, at 1.7 and 2.6 times the measured."}, "notes": ["BoltzTraP2 interpolated the bands from 980 irreducible k-points. The sums over the Fermi surface are at 300 K, without spin–orbit coupling. The plasma frequency is Drude's, unscreened. All electrons are taken to have one mean free path λ, which isn't calculated. Correlations that make electrons heavier are left out."], "structure": {"cell": {"a": 4.915, "b": 6.753, "c": 14.75}, "sites": [["Y", "4g", 0, 0.2442, 0], ["Y", "8l", 0, 0.2525, 0.3305], ["Ir", "2b", 0, 0.5, 0.5], ["Ir", "4i", 0, 0, 0.166], ["Ir", "4j", 0.5, 0, 0.3336], ["Au", "2c", 0.5, 0.5, 0]], "relaxed_in": "r²SCAN", "starting_structure": "a guess, made by putting other elements into another crystal's structure, and relaxing or resizing it with learned potentials"}, "values": {"plasma_frequency_eV": 4.83, "rms_fermi_velocity_1e5_m_per_s": 6.84, "resistivity_times_mean_free_path_1e-16_ohm_m2": 15.0, "lowest_plasma_frequency_eV": 3.6, "highest_plasma_frequency_eV": 5.41, "resistivity_times_mean_free_path_along_best_axis_1e-16_ohm_m2": 12.3, "resistivity_times_mean_free_path_along_worst_axis_1e-16_ohm_m2": 24.1}, "ground_state": {"method": "r²SCAN", "program": "dft", "energy_above_hull_meV_per_atom": 11, "magnetic_order": "none"}, "notes_on_the_results": {"notes": ["The plasma frequency is 5.41 eV along c, 5.26 along a and 3.60 along b, with a root mean square of 4.83. On their own k-mesh, these sums have 0.39 states per eV and atom at the Fermi level.", "The resistivity times λ is 12.3 × 10⁻¹⁶ Ω m² along c, 13.1 along a and 24.1 along b, with a harmonic mean of 15.0."]}, "run_times": {"this_property": ["r²SCAN single point with band energies, 7 runs (12 atoms, 200 k-points): from 9 s (bands at 171 k-points) to 40 s (bands at 320 k-points) on 16 vCPUs, summing to 3.1 min.", "BoltzTraP2, band interpolation and Boltzmann transport, 4 runs (12 atoms, 8 bands): from 4 s (65 irreducible k-points) to 10 s (980 irreducible k-points) on 4 vCPUs (Intel Xeon), summing to 29 s.", "Together these used 52 vCPU-minutes."]}}